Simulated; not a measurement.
{"property": "segregation of a dopant, solute or vacancy to a planar fault", "host": "SiC", "host_structure": "4H", "fault": "single Shockley stacking fault (3,1) on (0 0 0 1)", "guest": "N on a site of C, at a charge of +1", "series": ["Guests on sites of C at the single Shockley stacking fault (3,1) on (0 0 0 1) in 4H-SiC"], "definition": "A segregation energy is that of the cell with the guest at a site, less that with it at the reference, 14.2 Å from the fault's middle. A negative one means that the fault binds the guest. The fault's numbers are Zhdanov's, counted towards the Si face. The cell has a uniform background of opposite charge, and no free carriers. The record is for this charge alone, which needn't be the stable one. The fault is polar: in r²SCAN an electron's potential energy steps by −0.009 eV across it, as the height rises towards the cation face. So a positive guest lies 0.009 eV higher anywhere above the fault, until free carriers screen the step. Its energies are shifted to count from the crystal on the other side, with the repeated cell's own field taken out. Every method takes r²SCAN's step, so they agree more than they otherwise would. The perfect crystal has two unlike sites, and the reference is the lower, which is hexagonal. Far from the fault the cubic one lies 0.056 eV higher in r²SCAN, and that much of such a site's energy isn't the fault's doing.", "method": "r²SCAN in VASP 6.6.1, with plane waves and PAW, in a fixed periodic cell of 288 sites, in which the faults lie 30 Å apart and the guest 10.7 Å from its images. The learned potential PET-MAD, which knows no charge, relaxed 24 starts, with the guest or its neighbours pushed off each site. r²SCAN relaxed every atom, from each ideal site, shaken and without symmetry. It took the PAW files C, Si and N, and our own optimiser moved the atoms. Any Bader charges are critic2's, on VASP's grid, and any moments are within the PAW spheres. The plane waves had a cutoff of 500 eV, with Gaussian smearing of 0.01 eV, and energies are taken to zero width. The k-mesh was 2×2×1, shifted off Γ. Each final structure was run with and without spin, unless it had closed shells and a gap of over 0.4 eV, and the lower state kept. HSE06 and PBEsol repeated the main sites as single points on r²SCAN's structures, at 500 and 500 eV. The structures were scaled by 1.001 for PBEsol, which brings the pure host to that functional's own volume. HSE06 began from r²SCAN's spin, at the one k-point (¼, ¼, ¼) and with a coarser grid for the orbitals, and its energies add r²SCAN's change from those to its own mesh and grid. There is no spin–orbit coupling, and no vibration or temperature. Neighbours are listed out to 2.30 Å, or to 1.22 times the nearest one's distance if that is more. The clean fault's and the perfect crystal's values are from smaller cells, with their own meshes and cutoffs. VASP's warning BRMIX is harmless where it comes from starting a charged cell with neutral atoms' densities.", "known_errors": "No segregation energy has been checked against a measurement. Wider or longer cells moved ten guests' energies by 0.003 eV (3%) on average, and at most by 0.019. A search with about three times the starts, and harder shakes, changed one of 32 cases drawn at random by over 0.01 eV: an interstitial H, by 0.08. None of those guests had a lone pair. Any checks and tests that are quoted were made in another program, our DFT code, on like cells. On 33 cases in semiconductors, the two programs' segregation energies differed on average by 0.005 eV (2%) in r²SCAN and 0.004 (2%) in HSE06, and at most by 0.04 of 1.5 eV.", "segregation_energy_on_the_site_nearest_the_fault's_middle_eV": {"r2SCAN": 0.113, "HSE06": 0.117, "PBEsol": 0.111}, "agreement": "The methods agree on the sign. They span 0.006, or 5% of their mean size.", "lowest_site_near_the_fault": {"height_ang": -4.09, "segregation_energy_eV": {"r2SCAN": 0.002, "HSE06": 0.002, "PBEsol": 0.001}}, "sites": [{"height_ang": 0.94, "segregation_energy_eV": {"r2SCAN": 0.113, "HSE06": 0.117, "PBEsol": 0.111}, "r2SCAN": {"without_the_guest": {"stacking": "cubic", "neighbours_ang": "4 Si at 1.885"}, "neighbours_ang": "3 Si at 1.908, 1 Si at 1.917", "move_off_the_site_ang": 0.0, "bader_charge_e": -2.3, "gap_on_a_mesh_that_misses_the_band_edges_eV": 2.2}}, {"height_ang": -1.58, "segregation_energy_eV": {"r2SCAN": 0.04, "HSE06": 0.04, "PBEsol": 0.038}, "r2SCAN": {"without_the_guest": {"stacking": "cubic", "neighbours_ang": "3 Si at 1.883, 1 Si at 1.888"}, "neighbours_ang": "3 Si at 1.907, 1 Si at 1.919", "move_off_the_site_ang": 0.0, "bader_charge_e": -2.3, "gap_on_a_mesh_that_misses_the_band_edges_eV": 2.17}}, {"height_ang": 3.46, "segregation_energy_eV": {"r2SCAN": 0.086}, "r2SCAN": {"without_the_guest": {"stacking": "hexagonal", "neighbours_ang": "3 Si at 1.884, 1 Si at 1.893"}, "neighbours_ang": "3 Si at 1.909, 1 Si at 1.917", "move_off_the_site_ang": 0.0, "bader_charge_e": -2.3, "gap_on_a_mesh_that_misses_the_band_edges_eV": 2.39}}, {"height_ang": -4.09, "segregation_energy_eV": {"r2SCAN": 0.002, "HSE06": 0.002, "PBEsol": 0.001}, "r2SCAN": {"without_the_guest": {"stacking": "hexagonal", "neighbours_ang": "3 Si at 1.882, 1 Si at 1.894"}, "neighbours_ang": "3 Si at 1.907, 1 Si at 1.919", "move_off_the_site_ang": 0.0, "bader_charge_e": -2.3, "gap_on_a_mesh_that_misses_the_band_edges_eV": 2.34}}, {"height_ang": 13.53, "segregation_energy_eV": {"r2SCAN": 0.065}, "r2SCAN": {"without_the_guest": {"stacking": "cubic", "neighbours_ang": "4 Si at 1.886"}, "neighbours_ang": "3 Si at 1.908, 1 Si at 1.917", "move_off_the_site_ang": 0.0, "bader_charge_e": -2.3, "gap_on_a_mesh_that_misses_the_band_edges_eV": 2.51}}, {"height_ang": -14.16, "role": "the reference", "stands_at_eV": 0.0, "r2SCAN": {"without_the_guest": {"stacking": "hexagonal", "neighbours_ang": "3 Si at 1.882, 1 Si at 1.894"}, "neighbours_ang": "3 Si at 1.907, 1 Si at 1.919", "move_off_the_site_ang": 0.0, "bader_charge_e": -2.3, "gap_on_a_mesh_that_misses_the_band_edges_eV": 2.64}}], "clean_fault_r2SCAN": {"energy_mJ_per_m2": 15.1, "expansion_along_the_normal_ang": 0.001, "volume_for_each_site_ang3": 10.32}, "perfect_crystal_r2SCAN": {"space_group": "P6_3mc (186)", "unstrained_cell_to_which_the_indices_refer": {"a_ang": 3.076, "b_ang": 3.076, "c_ang": 10.071, "alpha": 90.0, "beta": 90.0, "gamma": 120.0}, "bulk_modulus_at_fixed_shape_and_sites_GPa": 228, "unstrained_gap_on_its_own_denser_mesh_eV": 2.61}, "structures_r2SCAN": {"about": "The atoms are those nearest the guest, in Å from it, with z along the fault's normal.", "cell_ang": [[9.228, -5.328, 0.0], [0.0, 10.655, 0.0], [-1.538, -0.888, 30.214]], "at_a_height_of_0.94_ang": ["N 0.000 0.000 0.000", "Si -1.556 0.899 0.640", "Si 0.000 -1.797 0.640", "Si 1.556 0.898 0.640", "Si 0.000 0.000 -1.917", "C 1.526 2.649 -0.003", "C 3.057 -0.003 -0.003", "C -1.531 -2.646 -0.003", "C 1.532 -2.646 -0.003", "C -3.057 -0.003 -0.003", "C -1.532 -0.884 -2.495", "C 0.000 1.769 -2.495", "C 1.532 -0.884 -2.495", "C -1.526 2.650 -0.003", "C 1.527 0.882 2.509", "C -1.528 0.882 2.509", "C 0.000 -1.764 2.509", "Si 0.000 0.000 3.167"], "at_the_reference": ["N 0.000 0.000 0.000", "Si 1.558 0.899 0.632", "Si 0.000 -1.800 0.632", "Si -1.558 0.900 0.632", "Si 0.000 0.000 -1.919", "C 1.524 0.880 2.496", "C -0.001 -1.762 2.496", "C -1.526 0.880 2.496", "C 1.525 2.651 -0.001", "C 3.058 -0.005 -0.001", "C -1.533 -2.646 -0.001", "C -3.058 -0.005 -0.001", "C -1.524 2.651 -0.001", "C 1.534 -2.646 -0.001", "C 0.001 -1.768 -2.502", "C -1.531 0.885 -2.501", "C 1.532 0.885 -2.502"]}, "run_times": ["r²SCAN relaxation of the perfect crystal, in VASP (8 atoms): 614 s on 16 vCPUs (AMD EPYC).", "r²SCAN relaxation of a fault, with single points of it and of the perfect crystal, in VASP, 2 runs (24 to 40 atoms): 473 to 1,213 s each on 32 vCPUs (AMD EPYC).", "a search of a guest's sites and forms on the learned potential PET-MAD (288 atoms): 266 s on 16 vCPUs (AMD EPYC).", "r²SCAN runs of the wide cell without a guest, in VASP, 2 runs (288 atoms): 1,077 to 6,084 s each on 32 vCPUs (AMD EPYC).", "r²SCAN relaxation and single point of a guest at one site, in VASP, 6 runs (288 atoms): 3,418 to 5,662 s each on 32 vCPUs (AMD EPYC, Intel Xeon).", "HSE06 single points on r²SCAN's structures, in VASP, 4 runs (288 atoms): 2,508 to 3,072 s each on 32 vCPUs (AMD EPYC).", "PBEsol search for the perfect crystal's volume, in VASP (8 atoms): 41 s on 16 vCPUs (AMD EPYC).", "PBEsol single points on r²SCAN's structures, in VASP, 4 runs (288 atoms): 430 to 531 s each on 32 vCPUs (AMD EPYC, Intel Xeon)."]}